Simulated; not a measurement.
{"formula": "Y3TaO7", "space_group": "P-1", "property": "Bader charges", "method": {"name": "r²SCAN, with Bader's analysis of the density", "program": "our DFT code", "known_error": "In our tests on over 100 crystals, our DFT code's and VASP's mean charges of an element differed by 0.01 e in the median, and by about 0.3 e at most, in perchlorates, where our DFT code's match a calculation with all the electrons."}, "notes": ["Sites are numbered by element in the order of the structure's list, and are given only where an element's atoms differ by 0.05 e or more.", "A Bader charge is not an oxidation state: in a salt it's usually smaller, and in an alloy it also counts how the atoms share the space.", "Our own script averages the atoms' charges, and gives any maximum of the density on a bond between two like atoms of a non-metal or metalloid to those atoms.", "The values leave out spin–orbit coupling.", "The remaining notes are on the crystal's structure and ground state.", "In a wide-gap oxide of Ti, V, Nb, Ta, Mo or W, the gap in r²SCAN is typically 0 to 15% below the measured edge of absorption, by our tests."], "structure": {"cell": {"a": 6.335, "b": 6.447, "c": 7.539, "alpha": 73.19, "beta": 89.79, "gamma": 82.39}, "sites": [["Y", "2i", 0.2633, 0.4634, 0.3838], ["Y", "2i", 0.2643, 0.4576, 0.8904], ["Y", "2i", 0.4555, 0.9927, 0.75], ["Ta", "1a", 0, 0, 0], ["Ta", "1b", 0, 0, 0.5], ["O", "2i", 0.0751, 0.6689, 0.1045], ["O", "2i", 0.079, 0.6768, 0.5542], ["O", "2i", 0.0863, 0.9599, 0.7607], ["O", "2i", 0.2906, 0.068, 0.0174], ["O", "2i", 0.2911, 0.0704, 0.4492], ["O", "2i", 0.443, 0.3474, 0.6647], ["O", "2i", 0.4602, 0.3612, 0.1595]], "relaxed_in": "r²SCAN", "starting_structure": "a guess, made by putting other elements into another crystal's structure, and relaxing or resizing it with learned potentials"}, "values": {"mean_charges_e": {"Y": 2.25, "Ta": 3.04, "O": -1.4}, "charges_of_unlike_sites_e": {"O1": -1.42, "O2": -1.4, "O3": -1.35, "O4": -1.37, "O5": -1.38, "O6": -1.45, "O7": -1.43}, "mean_basin_volumes_Å3": {"Y": 12.5, "Ta": 9.0, "O": 14.2}}, "ground_state": {"method": "r²SCAN", "program": "our DFT code", "energy_above_hull_meV_per_atom": 0, "magnetic_order": "none"}, "run_times": {"this_property": ["Our DFT code, r²SCAN single point with Bader charges (22 atoms, 144 k-points): 16 s on 16 vCPUs (AMD EPYC)."]}}